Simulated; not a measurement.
{"formula": "Y10Ga3As3", "space_group": "P-62m", "property": "orbital make-up of the electronic states", "method": {"name": "r²SCAN, with Löwdin's projections of the states", "program": "our DFT code", "known_error": "In our tests on 61 crystals, our DFT code and VASP agreed within 0.05 eV on a centre and 1 point on a share nine times in ten, but another choice of orbitals often changes a share by 10 to 60% of itself, and typically moves a centre by 0.1 eV, or by 0.3 for an early metal's d and 0.7 for a metal's p."}, "notes": ["Our DFT code projects the states on free atoms' orbitals, made orthogonal by Löwdin's method, and our own script averages over energy, so counts and shares are approximate.", "A shell's centre is the mean energy of the middle 80% of its filled states, over all its element's atoms, and its marks are the means around their 10% and 90% points. Its count includes its share of the bonds, so a formally empty shell has one too.", "Energies are from the Fermi level, and states are counted down to −17 eV. A shell may have gaps between its marks, so its centre is a mean and needn't be a level. Weight in a distant band can pull a mark far out, and the centre too.", "Densities of states are of both spins, and are converged to about 5%, except beside narrow peaks and in dips. Those at the Fermi level are averaged over about 0.1 eV, so beside a steep edge they take in its tail.", "The rest of the states lies in shells that aren't named, such as most elements' outer s, or in no orbital, as between the atoms. Most metals' empty p shells aren't projected on, so their neighbours' counts and shares take in part of that weight.", "The d shell of Y is wide enough to take in part of the neighbours' states, so its weight in the filled states and at the Fermi level can be too high."], "caution": "The crystal's structure or ground state is in some doubt; see the notes after the results.", "structure": {"cell": {"a": 8.499, "c": 6.442}, "sites": [["Y", "3f", 0.2412, 0, 0], ["Y", "3g", 0.7566, 0, 0.5], ["Y", "4h", "1/3", "2/3", 0.2478], ["Ga", "3f", 0.6046, 0, 0], ["As", "3g", 0.391, 0, 0.5]], "relaxed_in": "r²SCAN", "starting_structure": "a guess, made by putting other elements into a known structure and scaling its cell"}, "values": {"filled_shells": {"Y 4d": {"electrons_per_atom": 2.0, "centre_eV": -1.79, "lower_mark_eV": null, "upper_mark_eV": -0.3}, "Ga 4s": {"electrons_per_atom": 1.2, "centre_eV": -6.11, "lower_mark_eV": -6.7, "upper_mark_eV": -4.1}, "Ga 4p": {"electrons_per_atom": 2.6, "centre_eV": -1.36, "lower_mark_eV": -3.4, "upper_mark_eV": -0.5}, "As 4s": {"electrons_per_atom": 1.5, "centre_eV": -11.29, "lower_mark_eV": -11.5, "upper_mark_eV": -10.2}, "As 4p": {"electrons_per_atom": 3.9, "centre_eV": -3.34, "lower_mark_eV": -4.3, "upper_mark_eV": -1.9}}, "states_at_the_fermi_level_per_eV_per_atom": 0.4, "mean_states_per_eV_per_atom_in_ranges_from_the_fermi_level": {"−1.5 to 0 eV": 0.77, "−0.3 to 0 eV": 0.49, "0 to 0.3 eV": 0.46, "0 to 1.5 eV": 0.76}, "shares_at_the_fermi_level_percent": {"Y 4d": 82, "Ga 4p": 9, "As 4p": 2, "the rest": 6}, "states_at_the_fermi_level_per_eV_per_atom_of_its_element": {"Y 4d": 0.53, "Ga 4s": 0.007, "Ga 4p": 0.19, "As 4s": 0.006, "As 4p": 0.045}}, "ground_state": {"method": "r²SCAN", "program": "our DFT code", "energy_above_hull_meV_per_atom": 32, "magnetic_order": "ferromagnetic", "kind_of_order_is_decided_in_this_method": false}, "notes_on_the_results": {"notes": ["Part of Y 4d lies far down, among the s bands, which pull its lower mark down to −5.8 eV, so that isn't given as a value.", "Within 1.5 eV of the Fermi level the density of states, per eV and atom and averaged over about 0.1 eV, is highest (1.20) at −1.10 eV. It stays above half of that from −1.33 to −0.88 eV. Within 1.5 eV of the Fermi level it is lowest (0.40) at −0.05 eV.", "The remaining notes are on the crystal's structure and ground state.", "The magnetic order is undecided, since the lowest states are too close to rank with confidence. DFT often gives a metal weak moments that the real one lacks, so this one's may not be real."]}, "run_times": {"this_property": ["Our DFT code, r²SCAN single point with density of states (16 atoms, 150 k-points, 810-point k-mesh for the density of states, spin-polarised): 92 s on 16 vCPUs (AMD EPYC)."]}}